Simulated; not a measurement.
{"formula": "Zr9Cu2P4", "space_group": "P4/mbm", "property": "orbital make-up of the electronic states", "method": {"name": "r²SCAN, with Löwdin's projections of the states", "program": "our DFT code", "known_error": "In our tests on 61 crystals, our DFT code and VASP agreed within 0.05 eV on a centre and 1 point on a share nine times in ten, but another choice of orbitals often changes a share by 10 to 60% of itself, and typically moves a centre by 0.1 eV, or by 0.3 for an early metal's d and 0.7 for a metal's p."}, "notes": ["Our DFT code projects the states on free atoms' orbitals, made orthogonal by Löwdin's method, and our own script averages over energy, so counts and shares are approximate.", "A shell's centre is the mean energy of the middle 80% of its filled states, over all its element's atoms, and its marks are the means around their 10% and 90% points. Its count includes its share of the bonds, so a formally empty shell has one too.", "Energies are from the Fermi level, and states are counted down to −12 eV, or −17 for Zr 4d and P 3p. A shell may have gaps between its marks, so its centre is a mean and needn't be a level. Weight in a distant band can pull a mark far out, and the centre too.", "Densities of states are of both spins, and are converged to about 5%, except beside narrow peaks and in dips. Those at the Fermi level are averaged over about 0.1 eV, so beside a steep edge they take in its tail.", "The rest of the states lies in shells that aren't named, such as most elements' outer s, or in no orbital, as between the atoms. Most metals' empty p shells aren't projected on, so their neighbours' counts and shares take in part of that weight."], "values": {"filled_shells": {"Zr 4d": {"electrons_per_atom": 3.2, "centre_eV": -1.79, "lower_mark_eV": -5.6, "upper_mark_eV": -0.2}, "Cu 3d": {"electrons_per_atom": 9.6, "centre_eV": -3.71, "lower_mark_eV": -4.7, "upper_mark_eV": -2.5}, "P 3p": {"electrons_per_atom": 3.8, "centre_eV": -4.09, "lower_mark_eV": -5.7, "upper_mark_eV": -2.1}}, "states_at_the_fermi_level_per_eV_per_atom": 0.8, "mean_states_per_eV_per_atom_in_ranges_from_the_fermi_level": {"−1.5 to 0 eV": 0.85, "−0.3 to 0 eV": 0.99, "0 to 0.3 eV": 0.59, "0 to 1.5 eV": 0.45}, "shares_at_the_fermi_level_percent": {"Zr 4d": 81, "Cu 3d": 3, "P 3p": 3, "the rest": 13}, "states_at_the_fermi_level_per_eV_per_atom_of_its_element": {"Zr 4d": 1.07, "Cu 3d": 0.19, "P 3p": 0.09}}, "structure": {"cell": {"a": 12.109, "c": 3.694}, "sites": [["Zr", "2a", 0, 0, 0], ["Zr", "4g", 0.0961, 0.5961, 0], ["Zr", "4h", 0.3827, 0.8827, 0.5], ["Zr", "8j", 0.1024, 0.8198, 0.5], ["Cu", "4g", 0.2563, 0.7563, 0], ["P", "8i", 0.0536, 0.2248, 0]], "relaxed_in": "r²SCAN", "starting_structure": "a guess, made by putting other elements into another crystal's structure, and relaxing or resizing it with learned potentials"}, "ground_state": {"method": "r²SCAN", "program": "our DFT code", "energy_above_hull_meV_per_atom": 0, "magnetic_order": "none"}, "notes_on_the_results": {"notes": ["Within 1.5 eV of the Fermi level the density of states, per eV and atom and averaged over about 0.1 eV, is highest (1.15) at −0.30 eV. It stays above half of that from −1.18 to +0.18 eV. Within 1.5 eV of the Fermi level it is lowest (0.27) at +0.85 eV."]}, "run_times": {"this_property": ["Our DFT code, r²SCAN single point with density of states (30 atoms, 90 k-points, 648-point k-mesh for the density of states): 91 s on 16 vCPUs (AMD EPYC)."]}}